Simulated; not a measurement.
{"formula": "FrAg5Cl6", "space_group": "C2/m", "property": "orbital make-up of the electronic states", "method": {"name": "r²SCAN+rVV10, with Löwdin's projections of the states", "program": "our DFT code", "known_error": "In our tests on 61 crystals, our DFT code and VASP agreed within 0.05 eV on a centre and 1 point on a share nine times in ten, but another choice of orbitals often changes a share by 10 to 60% of itself, and typically moves a centre by 0.1 eV, or by 0.3 for an early metal's d and 0.7 for a metal's p."}, "notes": ["Our DFT code projects the states on free atoms' orbitals, made orthogonal by Löwdin's method, and our own script averages over energy, so counts and shares are approximate.", "A shell's centre is the mean energy of the middle 80% of its filled states, over all its element's atoms, and its marks are the means around their 10% and 90% points. Its count includes its share of the bonds, so a formally empty shell has one too.", "Energies are from the valence-band top, and states are counted down to −12 eV, or −17 for Cl 3p. A shell may have gaps between its marks, so its centre is a mean and needn't be a level. Weight in a distant band can pull a mark far out, and the centre too.", "The shares of the highest filled and the lowest empty state are means over any states that are degenerate with them. Those within 0.3 eV can differ, since a flatter band nearby can outweigh that state.", "The values leave out spin–orbit coupling.", "The remaining notes are on the crystal's structure and ground state.", "Nearly all the compounds of Fr from which the hull is built are copies of like elements' compounds, so a missing competing phase is likelier than usual.", "r²SCAN+rVV10 puts Cu's and Ag's filled d levels too high, so such a compound's gap is typically 1 to 2 eV too narrow, and can close."], "caution": "Some of these results are doubtful; see the notes after them.", "structure": {"cell": {"a": 7.654, "b": 11.443, "c": 7.139, "beta": 107.76}, "sites": [["Fr", "2a", 0, 0, 0], ["Ag", "2d", 0, 0.5, 0.5], ["Ag", "4g", 0, 0.3533, 0], ["Ag", "4h", 0, 0.1596, 0.5], ["Cl", "4i", 0.2453, 0, 0.6762], ["Cl", "8j", 0.1636, 0.3156, 0.7558]], "relaxed_in": "r²SCAN+rVV10", "starting_structure": "a guess, made by putting other elements into another crystal's structure, with its cell estimated from like compounds, by learned potentials and a fit to DFT's volumes"}, "values": {"filled_shells": {"Ag 4d": {"electrons_per_atom": 9.9, "centre_eV": -2.36, "lower_mark_eV": -4.0, "upper_mark_eV": -1.0}, "Cl 3p": {"electrons_per_atom": 5.6, "centre_eV": -3.15, "lower_mark_eV": -4.7, "upper_mark_eV": -0.8}}, "shares_within_0.3_eV_of_the_valence_band_top_percent": {"Ag 4d": 50, "Cl 3p": 47, "the rest": 3}, "shares_within_0.3_eV_of_the_conduction_band_bottom_percent": {"Cl 3p": 8, "Ag 4d": 4, "the rest": 88}, "shares_of_the_highest_filled_state_percent": {"Cl 3p": 52, "Ag 4d": 46, "the rest": 2}, "shares_of_the_lowest_empty_state_percent": {"Cl 3p": 5, "Ag 4d": 5, "the rest": 90}}, "ground_state": {"method": "r²SCAN+rVV10", "program": "our DFT code", "energy_above_hull_meV_per_atom": 60, "magnetic_order": "none"}, "notes_on_the_results": {"notes": ["The rest of the states lies in shells that aren't named, such as most elements' outer s, or in no orbital, as between the atoms. At the conduction-band bottom it is so large that the named shells are a poor description. Most metals' empty p shells aren't projected on, so their neighbours' counts and shares take in part of that weight."]}, "run_times": {"this_property": ["Our DFT code, r²SCAN+rVV10 single point with density of states (12 atoms, 4×4×4 k-mesh, 648-point k-mesh for the density of states): 20 s on 16 vCPUs (AMD EPYC)."]}}